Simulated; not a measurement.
{"material": "Fd-3m LaMg₂(111) on P6₃/mmc LaSeF(10-12)", "family": "metals on semiconductors and insulators", "design": {"substrate": "LaSeF", "film": "LaMg2", "fit": 1}, "method": "One abrupt interface between two stoichiometric slabs in vacuum, at 0 K, with the film strained to the substrate. Indices are on the axes of each space group's standard setting. Each crystal was relaxed beforehand in r²SCAN+rVV10 in VASP. The learned potential PET-MAD ranked its faces and endings, and with D3 chose the arrangement, and but for magnetic metals and some other magnets set the film's thinning and inner displacements and each slab's far face, which DFT holds as they are. r²SCAN+rVV10 in our DFT code (PAW, 480 eV, dipole correction) relaxed up to 6 Å on each side of the interface, and the same atoms of each slab alone, for up to three pairs of endings. The values are those of the pair with the highest work of separation less the cost of its two cuts, which is the potential's less what the bare slabs gain in DFT. Band edges are those of the unstrained bulk crystals in HSE06, plus any spin–orbit shift from r²SCAN in VASP, lined up by the atoms' potentials in each slab's middle, and followed to the interface along any field there.", "check_against_measurements": {"summary": "The barriers were compared with published measurements on 249 pairs, whatever face was measured and with a pair's two barriers related by its measured gap, and were 0.45 eV off for electrons and 0.53 for holes (root mean square), with the largest misses on wide gaps. Their differences between two substrates under one metal beat predicting none, though for electrons only narrowly without the gaps of over 5 eV, but those between two metals on one substrate didn't: they were 0.44 eV off against 0.38, though 70% of those measured at 0.2 eV or more had the right sign. The works were compared with those of 62 pairs, mostly from liquid drops on ceramics or glass and then raised by 28% (the median by which the solid metals' calculated surface energies exceed their liquids' measured surface tensions), and were 0.76 J/m² too high on average, most of all on nitrides, SiC and diamond, and their differences were worse than predicting none (1.04 against 0.54 J/m²). The dipole is unchecked. Where two metals' barriers were calculated to differ by 0.65 eV or more, the measured difference was typically a third of that, so a ranking of metals is the calculation's, and may not hold in real contacts. The 25 electron barriers that were calculated at 0.6 eV or less, with 1.5 eV or more for holes, were 0.5 eV too low on average. About a fifth of the library was added after this comparison: most of its magnets, ordered alloys and semimetals, every crystal of over 24 atoms, and those with Pr, Nd or a noble gas. Eleven electron barriers with those metals, seven of them Cr's, were then 0.77 eV off, or 0.43 without Cr on BN, which was 2.2 eV too low. Three more were stopped unfinished.", "properties": {"electron barrier": {"bar": "missed, with an error in a change of substrate of 0.63 eV, against a bar of 0.40 and 1.31 for predicting no change", "least_change_taken_as_resolved": "0.65 eV"}, "hole barrier": {"bar": "missed, with an error in a change of substrate of 0.80 eV, against a bar of 0.40 and 1.71 for predicting no change", "least_change_taken_as_resolved": "0.8 eV"}}, "failed": {"a barrier's change between two metals on one substrate": "an error of 0.44 eV, against a bar of 0.40 and 0.38 for predicting no change", "work of separation": "an error in a change of 1.04 J/m², against a bar of 0.45 and 0.54 for predicting no change"}}, "known_limit": "Against measurements of liquid metals on crystals with a gap, this method's works of separation did worse than predicting no change. They are those of ideal, clean faces, and can be many times the measured ones, above all on diamond, SiC and nitrides.", "warnings": ["Nothing tests how far the two crystals would react in time, or whether this interface could be grown. Other faces, endings or oxygen contents can give very different values."], "caution": "Some of these results are doubtful; see the notes after them.", "substrate": {"formula": "LaSeF", "space_group": "P6_3/mmc", "lattice_lengths_A": [4.205, 4.205, 8.193], "face": "(10-12)", "cells_in_the_ending": 1, "outer_planes_before_relaxing": "LaF, Se₂ at 0.5 Å, LaF at 0.9 Å, LaF at 2.7 Å", "on_the_relaxed_bare_face": "each element's outermost atom lies at a depth of 0.0 Å for F, 0.5 Å for Se and 0.5 Å for La", "hse06_gap_eV": 2.45, "r2scan_rvv10_gap_without_spin_orbit_coupling_eV": 2.08, "spin_orbit_coupling_included": true, "bare_ionisation_energy_eV": 5.15, "bare_electron_affinity_eV": 2.71}, "film": {"formula": "LaMg2", "space_group": "Fd-3m", "lattice_lengths_A": [8.759, 8.759, 8.759], "face": "(111)", "cells_in_the_ending": 1, "outer_planes_before_relaxing": "La, Mg at 0.6 Å, La at 1.3 Å", "on_the_relaxed_bare_face": "each element's outermost atom lies at a depth of 0.0 Å for La and 0.3 Å for Mg", "note": "The lattice lengths are the unstrained crystal's, and the bare levels the strained film's.", "bare_work_function_eV": 3.13}, "fit": "4 cells of LaMg₂(111) on 3 of LaSeF(10-12), with [1-21] along [10-1-1], in 138.3 Å² and 198 atoms; the film is strained by +2.2% and +1.8% in the plane and −1.5% along its normal", "values": {"electron_barrier_eV": -0.1, "hole_barrier_eV": 2.55, "work_of_separation_J_per_m2": 1.23, "shortest_distance_across_A": 2.11, "interface_dipole_eV": 0.53}, "standard_errors": {"electron_barrier_eV": 0.2, "hole_barrier_eV": 0.2, "interface_dipole_eV": 0.2}, "definitions": {"electron_barrier_eV": "The substrate's conduction edge less the Fermi level.", "hole_barrier_eV": "The Fermi level less the substrate's valence edge.", "work_of_separation_J_per_m2": "The energy to part the interface into two relaxed slabs, with the film still strained.", "shortest_distance_across_A": "The shortest distance between an atom of the substrate and one of the film.", "interface_dipole_eV": "How far joining raises the film's levels against the substrate's, from where a common vacuum level puts them.", "standard_errors": "Rough allowances for tied endings, a field in a slab, charge in r²SCAN's bands or a semimetal's gap on the k-mesh. They aren't statistical, and leave out the method's own error."}, "search": ["the learned potential PET-MAD, with D3's dispersion, relaxed 32 placings of 2 pairs of endings, and has a work of separation of 1.30 J/m² for this one", "LaSeF ends, before relaxing and in one cell of its face, in LaF, Se₂ at 0.5 Å, LaF at 0.9 Å, LaF at 2.7 Å", "LaMg₂ ends, before relaxing and in one cell of its face, in La, Mg at 0.6 Å, La at 1.3 Å"], "other_endings": ["in the same DFT with LaMg₂ ending in Mg₃, La at 1.9 Å, Mg at 2.5 Å, which ranks 0.26 J/m² behind: electron barrier 0.05 eV, hole barrier 2.40 eV, dipole +1.02 eV and work of separation 0.96 J/m², with a bare work function of 3.77 eV for LaMg₂ and Mg–F nearest across (its joined cell's furthest atom, of Mg, moved 0.61 Å; less sure, for charge in r²SCAN's own bands)"], "bonding": "shortest distance across 2.11 Å (Mg–F, the film's atom first); contacts within 1.17 times their covalent radii and 0.7 Å of both atoms' shortest: Mg–F 0.7 per nm² at 2.11 Å, La–F 4.3 per nm² at 2.38–2.88 Å, La–Se 5.1 per nm² at 2.93–3.45 Å, Mg–La 2.9 per nm² at 3.20–3.64 Å, La–La 1.4 per nm² at 3.56–3.61 Å", "structure": {"cell_A": [[0.0, 10.963, 0.0], [-12.616, 0.0, 0.0], [0.0, 0.0, 46.08]], "symbols": "La F Se Se La F La F Se Se La F La F Se Se La F La F Se Se La F La F Se Se La F La F Se Se La F La F Se Se La F La F Se Se La F La F Se Se La F La F Se Se La F La F Se Se La F La F Se Se La F La F Se Se La F La F Se Se La F La F Se Se La F La F Se Se La F La F Se Se La F La F Se Se La F La F Se Se La F La F Se Se La F La F Se Se La F Mg Mg Mg La Mg La Mg Mg Mg La Mg La Mg Mg Mg La Mg La Mg Mg Mg La Mg La Mg Mg Mg La Mg La Mg Mg Mg La Mg La Mg Mg Mg La Mg La Mg Mg Mg La Mg La Mg Mg Mg La Mg La Mg Mg Mg La Mg La Mg Mg Mg La Mg La Mg Mg Mg La Mg La", "substrate_atoms": 126, "positions_from_the_learned_potential_A": [[-4.2, 4.22, 7.46], [-6.3, 10.0, 6.95], [-4.21, 7.38, 7.64], [-6.31, 2.07, 7.42], [-8.41, 10.4, 7.9], [-6.31, 5.15, 7.89], [-6.31, 6.84, 9.74], [-4.2, 1.19, 9.72], [-6.31, 9.87, 10.25], [-4.21, 4.35, 10.31], [-6.3, 1.96, 10.69], [-8.41, 7.52, 10.78], [-4.21, 9.1, 12.54], [-6.31, 3.62, 12.54], [-4.21, 1.28, 12.99], [-6.31, 6.76, 12.99], [-8.41, 4.43, 13.44], [-6.31, 9.91, 13.44], [-6.31, 0.56, 15.26], [-4.21, 6.04, 15.26], [-6.31, 3.7, 15.71], [-4.21, 9.18, 15.71], [-6.31, 6.85, 16.17], [-8.41, 1.37, 16.17], [-4.21, 2.98, 17.98], [-6.31, 8.46, 17.98], [-4.21, 6.12, 18.43], [-6.31, 0.64, 18.43], [-8.41, 9.27, 18.89], [-6.31, 3.79, 18.89], [-6.3, 5.42, 20.63], [-4.2, 10.84, 20.82], [-6.35, 8.57, 21.23], [-4.2, 3.02, 21.15], [-6.32, 0.73, 21.6], [-8.31, 6.18, 21.68], [-4.36, 7.97, 23.35], [-6.33, 2.22, 23.69], [-8.61, 0.01, 23.89], [-6.22, 5.51, 24.29], [-8.44, 3.38, 24.02], [-6.48, 8.58, 24.81], [-12.62, 4.22, 7.46], [-2.1, 10.0, 6.95], [-0.0, 7.38, 7.64], [-2.1, 2.07, 7.42], [-4.2, 10.4, 7.9], [-2.1, 5.15, 7.89], [-2.1, 6.84, 9.74], [-12.61, 1.19, 9.72], [-2.1, 9.87, 10.25], [-0.01, 4.35, 10.31], [-2.1, 1.96, 10.69], [-4.2, 7.52, 10.78], [-0.0, 9.1, 12.54], [-2.1, 3.62, 12.54], [-0.0, 1.28, 12.99], [-2.1, 6.76, 12.99], [-4.21, 4.43, 13.44], [-2.1, 9.91, 13.44], [-2.1, 0.56, 15.26], [-0.0, 6.04, 15.26], [-2.1, 3.7, 15.71], [0.0, 9.18, 15.71], [-2.1, 6.85, 16.17], [-4.21, 1.37, 16.17], [-0.0, 2.98, 17.98], [-2.1, 8.46, 17.98], [0.0, 6.12, 18.43], [-2.1, 0.64, 18.43], [-4.21, 9.27, 18.89], [-2.1, 3.79, 18.89], [-2.13, 5.43, 20.65], [-0.01, 10.85, 20.72], [-2.13, 8.55, 21.32], [-0.07, 3.05, 21.09], [-2.08, 0.69, 21.65], [-4.25, 6.17, 21.71], [-12.55, 7.89, 23.4], [-1.97, 2.25, 23.72], [-4.12, 0.02, 24.19], [-2.12, 5.64, 24.11], [-4.15, 3.25, 24.11], [-3.92, 8.16, 25.65], [-8.41, 4.22, 7.46], [-10.51, 10.0, 6.95], [-8.41, 7.38, 7.64], [-10.52, 2.07, 7.42], [-12.61, 10.4, 7.9], [-10.51, 5.15, 7.89], [-10.51, 6.84, 9.74], [-8.41, 1.19, 9.72], [-10.51, 9.87, 10.25], [-8.42, 4.35, 10.31], [-10.51, 1.96, 10.69], [-12.61, 7.52, 10.78], [-8.41, 9.1, 12.54], [-10.51, 3.62, 12.54], [-8.41, 1.28, 12.99], [-10.51, 6.76, 12.99], [-12.62, 4.43, 13.44], [-10.51, 9.91, 13.44], [-10.51, 0.56, 15.26], [-8.41, 6.04, 15.26], [-10.51, 3.7, 15.71], [-8.41, 9.18, 15.71], [-10.51, 6.85, 16.17], [-12.62, 1.37, 16.17], [-8.41, 2.98, 17.98], [-10.51, 8.46, 17.98], [-8.41, 6.12, 18.43], [-10.51, 0.64, 18.43], [-12.62, 9.27, 18.89], [-10.51, 3.79, 18.89], [-10.5, 5.47, 20.6], [-8.4, 10.88, 20.72], [-10.5, 8.55, 21.22], [-8.35, 3.05, 21.08], [-10.52, 0.73, 21.56], [-0.05, 6.19, 21.64], [-8.39, 7.91, 23.43], [-10.52, 2.44, 23.36], [-12.4, 10.89, 23.88], [-10.47, 5.6, 23.68], [-12.54, 3.46, 24.03], [-10.45, 8.38, 24.83], [-5.63, 9.03, 39.12], [-2.48, 9.03, 39.13], [-7.21, 6.28, 39.12], [-4.06, 6.29, 37.39], [-4.05, 9.94, 36.72], [-7.2, 8.12, 36.17], [-2.47, 10.85, 34.28], [-5.62, 10.86, 34.28], [-4.05, 8.12, 34.28], [-7.2, 8.12, 32.45], [-4.04, 6.29, 31.79], [-4.06, 9.93, 31.17], [-8.73, 7.27, 29.32], [-5.65, 7.25, 29.32], [-7.18, 9.94, 29.16], [-3.97, 9.89, 27.4], [-7.16, 8.08, 26.74], [-3.98, 5.99, 26.67], [-11.94, 9.03, 39.12], [-8.79, 9.03, 39.13], [-0.9, 6.28, 39.12], [-10.37, 6.29, 37.39], [-10.36, 9.94, 36.72], [-0.9, 8.12, 36.17], [-8.77, 10.85, 34.28], [-11.93, 10.86, 34.28], [-10.35, 8.12, 34.28], [-0.89, 8.12, 32.45], [-10.35, 6.29, 31.79], [-10.34, 9.95, 31.08], [-2.43, 7.23, 29.41], [-11.92, 7.26, 29.4], [-0.89, 9.97, 29.28], [-10.44, 10.14, 26.6], [-0.83, 8.09, 26.96], [-10.38, 6.29, 26.54], [-8.79, 3.55, 39.12], [-5.64, 3.55, 39.13], [-10.36, 0.8, 39.12], [-7.21, 0.81, 37.39], [-7.2, 4.46, 36.72], [-10.36, 2.63, 36.17], [-5.62, 5.37, 34.28], [-8.78, 5.38, 34.28], [-7.2, 2.64, 34.28], [-10.35, 2.64, 32.45], [-7.2, 0.81, 31.79], [-7.21, 4.47, 31.13], [-11.94, 1.67, 29.22], [-8.77, 1.66, 29.18], [-10.34, 4.43, 29.42], [-7.16, 4.5, 27.43], [-10.4, 2.8, 26.86], [-6.71, 0.67, 26.05], [-2.48, 3.55, 39.12], [-11.94, 3.55, 39.13], [-4.06, 0.8, 39.12], [-0.9, 0.81, 37.39], [-0.9, 4.46, 36.72], [-4.05, 2.63, 36.17], [-11.93, 5.37, 34.28], [-2.47, 5.38, 34.28], [-0.89, 2.64, 34.28], [-4.05, 2.64, 32.45], [-0.89, 0.81, 31.79], [-0.87, 4.46, 31.14], [-5.67, 1.67, 29.42], [-2.45, 1.69, 29.44], [-4.06, 4.42, 29.57], [-0.92, 4.49, 27.58], [-4.08, 2.64, 27.25], [-1.45, 0.72, 26.16]], "relaxed_positions_A": [[-4.2, 4.22, 7.46], [-6.3, 10.0, 6.95], [-4.21, 7.38, 7.64], [-6.31, 2.07, 7.42], [-8.41, 10.4, 7.9], [-6.31, 5.15, 7.89], [-6.31, 6.84, 9.74], [-4.2, 1.19, 9.72], [-6.31, 9.87, 10.25], [-4.21, 4.35, 10.31], [-6.3, 1.96, 10.69], [-8.41, 7.52, 10.78], [-4.21, 9.1, 12.54], [-6.31, 3.62, 12.54], [-4.21, 1.28, 12.99], [-6.31, 6.76, 12.99], [-8.41, 4.43, 13.44], [-6.31, 9.91, 13.44], [-6.31, 0.56, 15.26], [-4.21, 6.04, 15.26], [-6.31, 3.7, 15.71], [-4.21, 9.18, 15.71], [-6.31, 6.85, 16.17], [-8.41, 1.37, 16.17], [-4.21, 2.98, 17.98], [-6.31, 8.46, 17.98], [-4.21, 6.12, 18.43], [-6.31, 0.64, 18.43], [-8.41, 9.27, 18.89], [-6.31, 3.79, 18.89], [-6.29, 5.38, 20.69], [-4.2, 10.85, 20.77], [-6.34, 8.55, 21.18], [-4.19, 3.01, 21.12], [-6.31, 0.68, 21.65], [-8.34, 6.18, 21.63], [-4.36, 7.91, 23.34], [-6.31, 2.15, 23.66], [-8.54, -0.04, 23.9], [-6.26, 5.47, 24.14], [-8.45, 3.27, 24.09], [-6.44, 8.51, 24.71], [-12.62, 4.22, 7.46], [-2.1, 10.0, 6.95], [-0.0, 7.38, 7.64], [-2.1, 2.07, 7.42], [-4.2, 10.4, 7.9], [-2.1, 5.15, 7.89], [-2.1, 6.84, 9.74], [-12.61, 1.19, 9.72], [-2.1, 9.87, 10.25], [-0.01, 4.35, 10.31], [-2.1, 1.96, 10.69], [-4.2, 7.52, 10.78], [0.0, 9.1, 12.54], [-2.1, 3.62, 12.54], [0.0, 1.28, 12.99], [-2.1, 6.76, 12.99], [-4.21, 4.43, 13.44], [-2.1, 9.91, 13.44], [-2.1, 0.56, 15.26], [0.0, 6.04, 15.26], [-2.1, 3.7, 15.71], [0.0, 9.18, 15.71], [-2.1, 6.85, 16.17], [-4.21, 1.37, 16.17], [0.0, 2.98, 17.98], [-2.1, 8.46, 17.98], [0.0, 6.12, 18.43], [-2.1, 0.64, 18.43], [-4.21, 9.27, 18.89], [-2.1, 3.79, 18.89], [-2.11, 5.41, 20.69], [-0.01, 10.85, 20.71], [-2.11, 8.54, 21.27], [-0.04, 3.04, 21.1], [-2.08, 0.67, 21.67], [-4.22, 6.14, 21.68], [-12.54, 7.82, 23.43], [-2.01, 2.2, 23.67], [-4.12, -0.06, 24.06], [-2.09, 5.61, 24.12], [-4.16, 3.25, 24.1], [-3.89, 8.14, 25.61], [-8.41, 4.22, 7.46], [-10.51, 10.0, 6.95], [-8.41, 7.38, 7.64], [-10.52, 2.07, 7.42], [-12.61, 10.4, 7.9], [-10.51, 5.15, 7.89], [-10.51, 6.84, 9.74], [-8.41, 1.19, 9.72], [-10.51, 9.87, 10.25], [-8.42, 4.35, 10.31], [-10.51, 1.96, 10.69], [-12.61, 7.52, 10.78], [-8.41, 9.1, 12.54], [-10.51, 3.62, 12.54], [-8.41, 1.28, 12.99], [-10.51, 6.76, 12.99], [-12.62, 4.43, 13.44], [-10.51, 9.91, 13.44], [-10.51, 0.56, 15.26], [-8.41, 6.04, 15.26], [-10.51, 3.7, 15.71], [-8.41, 9.18, 15.71], [-10.51, 6.85, 16.17], [-12.62, 1.37, 16.17], [-8.41, 2.98, 17.98], [-10.51, 8.46, 17.98], [-8.41, 6.12, 18.43], [-10.51, 0.64, 18.43], [-12.62, 9.27, 18.89], [-10.51, 3.79, 18.89], [-10.5, 5.44, 20.64], [-8.39, 10.86, 20.72], [-10.51, 8.54, 21.19], [-8.36, 3.04, 21.1], [-10.51, 0.69, 21.6], [-0.04, 6.17, 21.63], [-8.39, 7.84, 23.43], [-10.52, 2.35, 23.39], [-12.47, 10.86, 23.86], [-10.47, 5.51, 23.67], [-12.54, 3.37, 24.07], [-10.46, 8.35, 24.8], [-5.66, 9.06, 39.18], [-2.51, 9.06, 39.19], [-7.24, 6.32, 39.18], [-4.09, 6.32, 37.45], [-4.08, 9.97, 36.78], [-7.23, 8.15, 36.23], [-2.5, 10.89, 34.34], [-5.65, 10.89, 34.34], [-4.08, 8.15, 34.34], [-7.23, 8.15, 32.51], [-4.07, 6.32, 31.85], [-4.1, 10.01, 31.22], [-8.78, 7.29, 29.34], [-5.67, 7.26, 29.34], [-7.22, 10.0, 29.15], [-4.02, 9.86, 27.37], [-7.11, 8.12, 26.68], [-4.06, 6.0, 26.63], [-11.97, 9.06, 39.18], [-8.82, 9.06, 39.19], [-0.93, 6.32, 39.18], [-10.4, 6.32, 37.45], [-10.39, 9.97, 36.78], [-0.93, 8.15, 36.23], [-8.8, 10.89, 34.34], [-11.96, 10.89, 34.34], [-10.38, 8.15, 34.34], [-0.92, 8.15, 32.51], [-10.38, 6.32, 31.85], [-10.37, 10.0, 31.03], [-2.47, 7.25, 29.39], [-11.95, 7.29, 29.41], [-0.93, 10.03, 29.27], [-10.44, 10.26, 26.46], [-0.88, 8.16, 26.93], [-10.41, 6.3, 26.5], [-8.81, 3.58, 39.18], [-5.66, 3.58, 39.19], [-10.39, 0.83, 39.18], [-7.24, 0.84, 37.45], [-7.23, 4.49, 36.78], [-10.39, 2.67, 36.23], [-5.65, 5.41, 34.34], [-8.81, 5.41, 34.34], [-7.23, 2.67, 34.34], [-10.38, 2.67, 32.51], [-7.23, 0.84, 31.85], [-7.24, 4.51, 31.15], [-12.0, 1.75, 29.2], [-8.77, 1.74, 29.14], [-10.38, 4.48, 29.43], [-7.24, 4.64, 27.2], [-10.46, 2.88, 26.89], [-6.56, 0.7, 26.06], [-2.51, 3.58, 39.18], [-11.97, 3.58, 39.19], [-4.08, 0.83, 39.18], [-0.93, 0.84, 37.45], [-0.92, 4.49, 36.78], [-4.08, 2.67, 36.23], [-11.96, 5.41, 34.34], [-2.5, 5.41, 34.34], [-0.92, 2.67, 34.34], [-4.08, 2.67, 32.51], [-0.92, 0.84, 31.85], [-0.89, 4.51, 31.18], [-5.7, 1.72, 29.44], [-2.47, 1.74, 29.46], [-4.06, 4.47, 29.58], [-0.92, 4.67, 27.23], [-4.1, 2.69, 27.25], [-1.59, 0.72, 26.11]], "largest_force_eV_per_A": 0.037}, "notes_on_the_results": {"warnings": ["The Fermi level has reached r²SCAN's own conduction band, whose carriers hold it back, so the barriers are less sure. The edges are read just behind the relaxed atoms.", "A negative barrier's size isn't reliable, since the edges were corrected after the charge had settled, and the k-mesh misses the band's extremum. It means that there is little or no barrier, and that the other is about the gap.", "The joined cell has rearranged, moving an atom of F in LaSeF by 2.3 Å, and another search could end elsewhere.", "The crystals have begun to react or mix, and the values include that. These atoms have lost at least half of their shortest bonds to their own crystal, and are bonded to the other: 1 F of LaSeF (from La to La)."]}, "run_times": ["structure search with the learned potential PET-MAD and D3 (198 atoms): 272 s on 16 vCPUs (Intel Xeon).", "r²SCAN+rVV10 potentials and edges of a bulk crystal in our DFT code (6 atoms): 6 s on 16 vCPUs (AMD EPYC).", "HSE06 band edges of a bulk crystal in our DFT code (6 atoms): 10 s on 16 vCPUs (AMD EPYC).", "r²SCAN+rVV10 relaxation of a slab in our DFT code, 5 runs (72 to 198 atoms): 65 to 1,343 s each on 16 vCPUs (Intel Xeon).", "r²SCAN+rVV10 single point of a slab in our DFT code, 2 runs (198 atoms): 635 to 967 s each on 60 vCPUs (AMD EPYC, Intel Xeon).", "r²SCAN+rVV10 single point of a slab in our DFT code, 3 runs (72 to 126 atoms): 136 to 357 s each on 16 vCPUs (Intel Xeon)."]}